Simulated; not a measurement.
{"formula": "Ti3Mn5P4", "space_group": "Pm", "property": "orbital make-up of the electronic states", "method": {"name": "r²SCAN, with Löwdin's projections of the states", "program": "our DFT code", "known_error": "In our tests on 61 crystals, our DFT code and VASP agreed within 0.05 eV on a centre and 1 point on a share nine times in ten, but another choice of orbitals often changes a share by 10 to 60% of itself, and typically moves a centre by 0.1 eV, or by 0.3 for an early metal's d and 0.7 for a metal's p."}, "notes": ["Our DFT code projects the states on free atoms' orbitals, made orthogonal by Löwdin's method, and our own script averages over energy, so counts and shares are approximate.", "A shell's centre is the mean energy of the middle 80% of its filled states, over all its element's atoms, and its marks are the means around their 10% and 90% points. Its count includes its share of the bonds, so a formally empty shell has one too.", "Energies are from the Fermi level, and states are counted down to −12 eV, or −17 for Ti 3d and P 3p. A shell may have gaps between its marks, so its centre is a mean and needn't be a level. Weight in a distant band can pull a mark far out, and the centre too.", "Densities of states are of both spins, and are converged to about 5%, except beside narrow peaks and in dips. Those at the Fermi level are averaged over about 0.1 eV, so beside a steep edge they take in its tail.", "The rest of the states lies in shells that aren't named, such as most elements' outer s, or in no orbital, as between the atoms. Most metals' empty p shells aren't projected on, so their neighbours' counts and shares take in part of that weight.", "The remaining notes are on the crystal's structure and ground state.", "r²SCAN can give a metal moments that are too large, or that the real one lacks, and can choose the wrong order.", "r²SCAN's large moments on Mn made several metals' volumes over 5% too large in our tests."], "caution": "The crystal's structure or ground state is in some doubt; see the notes after the results.", "structure": {"cell": {"a": 6.128, "b": 3.49, "c": 7.206, "beta": 90.03}, "sites": [["Ti", "1a", 0, 0, 0], ["Ti", "1a", 0.5045, 0, 0.1564], ["Ti", "1b", 0.5782, 0.5, 0.4967], ["Mn", "1a", 0.3982, 0, 0.7667], ["Mn", "1a", 0.9011, 0, 0.3894], ["Mn", "1b", 0.0772, 0.5, 0.6584], ["Mn", "1b", 0.1775, 0.5, 0.2692], ["Mn", "1b", 0.6791, 0.5, 0.8859], ["P", "1a", 0.2804, 0, 0.4613], ["P", "1a", 0.7796, 0, 0.6937], ["P", "1b", 0.3007, 0.5, 0.962], ["P", "1b", 0.7996, 0.5, 0.195]], "relaxed_in": "r²SCAN", "starting_structure": "a guess, made by putting other elements into another crystal's structure, and relaxing or resizing it with learned potentials"}, "values": {"filled_shells": {"Ti 3d": {"electrons_per_atom": 3.1, "centre_eV": -2.33, "lower_mark_eV": -6.4, "upper_mark_eV": -0.4}, "Mn 3d": {"electrons_per_atom": 5.9, "centre_eV": -2.44, "lower_mark_eV": -5.1, "upper_mark_eV": -0.7}, "P 3p": {"electrons_per_atom": 3.9, "centre_eV": -5.02, "lower_mark_eV": -6.8, "upper_mark_eV": -2.5}}, "states_at_the_fermi_level_per_eV_per_atom": 0.51, "mean_states_per_eV_per_atom_in_ranges_from_the_fermi_level": {"−1.5 to 0 eV": 0.77, "−0.3 to 0 eV": 0.55, "0 to 0.3 eV": 0.5, "0 to 1.5 eV": 0.66}, "shares_at_the_fermi_level_percent": {"Mn 3d": 51, "Ti 3d": 36, "P 3p": 6, "the rest": 7}, "states_at_the_fermi_level_per_eV_per_atom_of_its_element": {"Ti 3d": 0.73, "Mn 3d": 0.63, "P 3p": 0.1}}, "ground_state": {"method": "r²SCAN", "program": "our DFT code", "energy_above_hull_meV_per_atom": 14, "magnetic_order": "ferrimagnetic", "kind_of_order_is_decided_in_this_method": false}, "notes_on_the_results": {"notes": ["Within 1.5 eV of the Fermi level the density of states, per eV and atom and averaged over about 0.1 eV, is highest (1.14) at −1.25 eV. It stays above half of that from −2.68 to −0.43 eV, which reaches beyond those 1.5 eV. Within 1.5 eV of the Fermi level it is lowest (0.48) at +0.25 eV.", "The remaining notes are on the crystal's structure and ground state.", "The magnetic order is undecided, since the lowest states are too close to rank with confidence."]}, "run_times": {"this_property": ["Our DFT code, r²SCAN single point with density of states (12 atoms, 300 k-points, 1,881-point k-mesh for the density of states, spin-polarised): 3.3 min on 16 vCPUs (AMD EPYC)."]}}